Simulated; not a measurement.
{"formula": "Sr(AsF6)2", "space_group": "I-42d", "property": "Bader charges", "method": {"name": "r²SCAN, with Bader's analysis of the density", "program": "our DFT code", "known_error": "In our tests on over 100 crystals, our DFT code's and VASP's mean charges of an element differed by 0.01 e in the median, and by about 0.3 e at most, in perchlorates, where our DFT code's match a calculation with all the electrons."}, "notes": ["Sites are numbered by element in the order of the structure's list, and are given only where an element's atoms differ by 0.05 e or more.", "A Bader charge is not an oxidation state: in a salt it's usually smaller, and in an alloy it also counts how the atoms share the space.", "Our own script averages the atoms' charges, and gives any maximum of the density on a bond between two like atoms of a non-metal or metalloid to those atoms.", "The remaining notes are on the crystal's structure and ground state.", "The gap of a halide in r²SCAN is typically 25 to 35% too narrow, by our tests."], "structure": {"cell": {"a": 7.994, "c": 16.248}, "sites": [["Sr", "4a", 0, 0, 0], ["As", "8c", 0, 0, 0.2202], ["F", "16e", 0.0506, 0.1398, 0.8601], ["F", "16e", 0.0553, 0.1456, 0.7087], ["F", "16e", 0.0756, 0.2075, 0.2169]], "relaxed_in": "r²SCAN", "starting_structure": "a guess, made by putting other elements into another crystal's structure, and relaxing or resizing it with learned potentials"}, "values": {"mean_charges_e": {"Sr": 1.78, "As": 3.27, "F": -0.69}, "charges_of_unlike_sites_e": {"F1": -0.7, "F2": -0.66, "F3": -0.72}, "mean_basin_volumes_Å3": {"Sr": 16.8, "As": 5.0, "F": 15.5}}, "ground_state": {"method": "r²SCAN", "program": "our DFT code", "energy_above_hull_meV_per_atom": 0, "magnetic_order": "none"}, "notes_on_the_results": {"notes": ["The basins leave out 18% of the cell, where the density is under 0.001 electrons per bohr³."]}, "run_times": {"this_property": ["Our DFT code, r²SCAN single point with Bader charges (30 atoms, 75 k-points): 46 s on 4 vCPUs (AMD EPYC)."]}}